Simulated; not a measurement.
{"material": "amorphous Si₅₂Mg₄₈ oxide", "family": "silicate, aluminate and oxynitride glasses", "design": {"Al": 0, "Mg": 48, "Sr": 0, "La": 0, "Y": 0, "Sc": 0, "Ta": 0, "Ti": 0, "nitrogen": 0}, "nominal_atomic_percent": {"Si": 20.64, "Mg": 19.05, "O": 60.32}, "method": "One small cell of this glass, which a learned potential quenched from the melt. r²SCAN in the DFT code relaxed the atoms without spin, in a cell whose volume the potential had set, and HSE06 was run on the result. A gap lies between a cell's highest filled and lowest empty levels at Γ, so tail and defect states count. The formation energy is from the elements' crystals and O₂ and N₂ molecules, with no correction. The quench is many orders of magnitude faster than any real melt's, and the glass has no hydrogen or pores, so a deposited film may be denser or lighter. This composition may crystallise or unmix when it is really melted.", "check_against_measurements": "None of these values has been checked against measurements.", "atoms_in_the_cell": {"Mg": 15, "O": 47, "Si": 16}, "shows_crystalline_order": false, "formation_energy_ev_per_atom": -2.921, "r2scan_gap_ev": 4.288, "hse06_gap_ev": 5.387, "relaxation": {"converged": true, "steps": 6, "energy_change_ev": -0.061, "largest_force_left_ev_per_angstrom": 0.02}, "structure_from_the_learned_potential": {"cubic_cell_side_angstrom": 10.011, "positions_angstrom": {"Mg": [[7.138, 3.523, 9.021], [6.404, 9.871, 5.401], [2.813, 4.5, 4.789], [3.506, 4.203, 9.414], [5.338, 6.845, 5.094], [1.578, 3.288, 2.647], [8.445, 5.675, 7.238], [1.788, 1.264, 5.793], [3.742, 1.262, 0.387], [4.474, 1.879, 7.474], [9.114, 1.588, 6.675], [5.969, 7.871, 7.795], [8.535, 2.846, 1.807], [7.159, 2.935, 4.849], [4.821, 8.977, 2.795]], "O": [[0.839, 4.308, 4.343], [5.826, 7.975, 9.817], [0.637, 9.124, 0.763], [6.462, 6.047, 7.227], [5.441, 5.161, 2.09], [9.918, 7.945, 8.508], [8.777, 4.8, 9.048], [4.484, 5.117, 5.757], [4.017, 5.755, 8.363], [6.628, 8.968, 2.179], [4.596, 8.139, 6.384], [2.918, 2.262, 8.788], [8.053, 1.057, 4.745], [9.32, 0.966, 2.118], [1.94, 1.457, 1.604], [5.409, 3.686, 7.987], [2.94, 4.944, 2.849], [0.379, 1.545, 9.608], [9.304, 7.398, 6.179], [5.603, 2.016, 5.747], [6.851, 3.213, 0.954], [0.629, 1.262, 4.282], [3.484, 8.469, 8.719], [4.215, 3.132, 0.969], [3.684, 6.766, 0.913], [5.537, 2.787, 3.303], [4.373, 7.162, 3.429], [8.906, 6.189, 4.006], [1.333, 4.126, 9.16], [0.091, 9.935, 6.671], [3.166, 2.504, 4.671], [3.225, 0.351, 6.791], [8.338, 3.665, 3.492], [7.601, 9.975, 9.871], [8.538, 4.251, 5.885], [0.069, 3.91, 1.333], [1.883, 8.033, 6.697], [5.364, 1.044, 9.002], [3.948, 9.397, 1.088], [7.017, 7.945, 4.932], [6.825, 9.572, 7.346], [0.561, 6.361, 0.391], [8.366, 7.664, 0.596], [4.798, 0.318, 4.107], [9.304, 8.876, 3.886], [7.764, 1.916, 8.078], [0.837, 2.447, 7.126]], "Si": [[4.168, 8.125, 0.132], [0.325, 8.415, 7.023], [4.043, 6.003, 2.345], [7.102, 8.677, 0.721], [8.579, 7.634, 4.668], [5.518, 3.558, 1.814], [9.906, 7.818, 0.113], [5.049, 5.139, 7.309], [1.316, 2.526, 8.647], [6.871, 0.641, 8.573], [0.625, 0.737, 1.034], [3.295, 8.778, 7.105], [9.323, 0.515, 3.807], [0.092, 4.841, 0.015], [9.262, 4.619, 4.424], [4.644, 1.884, 4.411]]}}, "structure_relaxed_by_dft": {"cubic_cell_side_angstrom": 10.011, "positions_angstrom": {"Mg": [[7.125, 3.502, 9.033], [6.425, 9.898, 5.38], [2.826, 4.534, 4.788], [3.48, 4.212, 9.426], [5.33, 6.855, 5.07], [1.561, 3.262, 2.68], [8.425, 5.682, 7.255], [1.788, 1.251, 5.781], [3.765, 1.261, 0.382], [4.484, 1.875, 7.479], [9.13, 1.559, 6.735], [5.944, 7.887, 7.779], [8.527, 2.849, 1.822], [7.172, 2.943, 4.866], [4.798, 8.988, 2.79]], "O": [[0.842, 4.322, 4.367], [5.822, 7.976, 9.801], [0.639, 9.123, 0.766], [6.457, 6.065, 7.254], [5.446, 5.171, 2.086], [9.879, 7.999, 8.511], [8.777, 4.786, 9.05], [4.531, 5.111, 5.736], [3.965, 5.711, 8.305], [6.601, 8.949, 2.176], [4.568, 8.108, 6.375], [2.931, 2.271, 8.782], [8.073, 1.065, 4.747], [9.329, 0.976, 2.121], [1.949, 1.456, 1.609], [5.443, 3.684, 7.964], [2.946, 4.929, 2.833], [0.39, 1.532, 9.606], [9.289, 7.396, 6.184], [5.62, 2.008, 5.749], [6.851, 3.209, 0.967], [0.65, 1.285, 4.255], [3.5, 8.478, 8.709], [4.222, 3.135, 0.955], [3.687, 6.752, 0.896], [5.534, 2.8, 3.308], [4.353, 7.167, 3.415], [8.897, 6.196, 4.003], [1.341, 4.113, 9.189], [0.119, 9.933, 6.627], [3.181, 2.523, 4.698], [3.219, 0.333, 6.785], [8.359, 3.656, 3.51], [7.593, 9.943, 9.863], [8.532, 4.281, 5.889], [0.048, 3.923, 1.349], [1.866, 8.007, 6.709], [5.373, 1.049, 9.011], [3.946, 9.391, 1.081], [7.015, 7.954, 4.922], [6.816, 9.58, 7.332], [0.562, 6.368, 0.364], [8.368, 7.651, 0.627], [4.794, 0.33, 4.101], [9.313, 8.89, 3.902], [7.767, 1.898, 8.098], [0.843, 2.444, 7.135]], "Si": [[4.162, 8.121, 0.125], [0.313, 8.419, 7.01], [4.041, 6.006, 2.335], [7.092, 8.659, 0.727], [8.577, 7.64, 4.658], [5.512, 3.567, 1.813], [9.891, 7.826, 0.109], [5.061, 5.131, 7.304], [1.33, 2.516, 8.652], [6.868, 0.622, 8.576], [0.632, 0.735, 1.039], [3.276, 8.757, 7.095], [9.346, 0.525, 3.814], [0.088, 4.837, 0.021], [9.268, 4.632, 4.434], [4.65, 1.895, 4.425]]}}, "run_times": ["a learned potential's quench at 7 K/ps in LAMMPS, 4 melts to a run, 4 runs (398 to 401 atoms): 4,022 to 4,281 s each on 4 vCPUs (AMD EPYC).", "a learned potential's quench of 6 small cells in LAMMPS (78 atoms): 286 s on 4 vCPUs (AMD EPYC).", "r²SCAN relaxation, 6 runs (78 to 81 atoms): 30 to 51 s each on 16 vCPUs (Intel Xeon).", "r²SCAN single point, 6 runs (78 to 81 atoms): 6 to 12 s each on 16 vCPUs (AMD EPYC, Intel Xeon).", "HSE06 single point, 6 runs (78 to 81 atoms): 20 to 64 s each on 16 vCPUs (Intel Xeon)."]}